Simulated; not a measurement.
{"formula": "La3Mn2Si2N3", "space_group": "I4/mmm", "property": "plasma frequency and Fermi velocity", "method": {"name": "r²SCAN", "program": "The DFT code and BoltzTraP2 26.3.1", "known_error": "In our tests on 28 metals, its plasma frequencies missed the measured ones by 13% in the median and were mostly too high, most of all in the magnets Fe and FeSn, at 1.7 and 2.6 times the measured."}, "notes": ["BoltzTraP2 interpolated the bands from 481 irreducible k-points. The sums over the Fermi surface are at 300 K, without spin–orbit coupling, averaged over magnetic domains. The plasma frequency is Drude's, unscreened. All electrons are taken to have one mean free path λ, which isn't calculated. Correlations that make electrons heavier are left out.", "These are the figures of the magnetic order that is given, and can change much with that order.", "The remaining notes are on the crystal's structure and ground state.", "r²SCAN can give a metal moments that are too large, or that the real one lacks, and can choose the wrong order."], "caution": "Some of these results are doubtful; see the notes after them.", "values": {"plasma_frequency_eV": 1.31, "rms_fermi_velocity_1e5_m_per_s": 2.39, "resistivity_times_mean_free_path_1e-16_ohm_m2": 79.2, "lowest_plasma_frequency_eV": 0.69, "highest_plasma_frequency_eV": 1.53, "resistivity_times_mean_free_path_along_best_axis_1e-16_ohm_m2": 58.9, "resistivity_times_mean_free_path_along_worst_axis_1e-16_ohm_m2": 252}, "structure": {"cell": {"a": 3.826, "c": 22.809}, "sites": [["La", "2a", 0, 0, 0], ["La", "4e", 0, 0, 0.3844], ["Mn", "4d", 0, 0.5, 0.25], ["Si", "4e", 0, 0, 0.1857], ["N", "2b", 0, 0, 0.5], ["N", "4e", 0, 0, 0.1084]], "relaxed_in": "r²SCAN", "starting_structure": "a guess, made by putting other elements into another crystal's structure, and relaxing or resizing it with learned potentials"}, "ground_state": {"method": "r²SCAN", "program": "dft", "energy_above_hull_meV_per_atom": 18, "magnetic_order": "antiferromagnetic"}, "notes_on_the_results": {"notes": ["The plasma frequency is 1.53 eV in the ab plane and 0.69 along c, with a root mean square of 1.31. On their own k-mesh, these sums have 0.19 states per eV and atom at the Fermi level.", "The resistivity times λ is 58.9 × 10⁻¹⁶ Ω m² in the ab plane and 252 along c, with a harmonic mean of 79.2.", "In this method it has few carriers, whose number rests on a slight overlap of the bands, so these figures are only rough.", "The remaining notes are on the crystal's structure and ground state.", "In its magnetic order, a distortion strains the crystal by up to 1.4% and shifts atoms by up to 0.09 Å, which is averaged out in the structure that is given.", "The ground state's bands, in r²SCAN, touch or overlap only slightly, and that functional can close a real gap."]}, "run_times": {"this_property": ["r²SCAN single point with band energies, 5 runs (20 atoms, 400 k-points, spin-polarised): from 44 s (bands at 64 k-points) to 88 s (bands at 481 k-points) on 16 vCPUs (AMD EPYC), summing to 6.5 min.", "BoltzTraP2, band interpolation and Boltzmann transport, 3 runs (20 atoms, 10 bands): from 3 s (64 irreducible k-points) to 3 s (481 irreducible k-points) on 4 vCPUs (AMD EPYC), summing to 9 s.", "Together these used 1.7 vCPU-hours."]}}